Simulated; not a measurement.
{"formula": "Fr2KTlCl6", "space_group": "Fm-3m", "property": "effective masses", "method": {"name": "r²SCAN+rVV10 without spin–orbit coupling or phonons, as the bare bands' conductivity masses, averaged over each edge's carriers at 300 K", "program": "The DFT code and BoltzTraP2 26.3.1"}, "notes": ["The distance to the next band is the least at one k-point, among the states within 0.1 eV of the edge.", "Spin–orbit coupling on its heavy atoms can change the masses markedly.", "Spin–orbit coupling splits a degenerate valence top, and in our tests on nine cubic crystals made the holes' density-of-states mass 1.8 times lighter.", "The remaining notes are on the crystal's structure and ground state.", "Nearly all the compounds of Fr from which the hull is built are copies of like elements' compounds, so a missing competing phase is likelier than usual.", "The gap of a halide in r²SCAN+rVV10 is typically 25 to 35% too narrow, by our tests."], "caution": "Some of these results are doubtful; see the notes after them.", "values": {"electron_mass_mₑ": 0.64, "electron_density_of_states_mass_mₑ": 0.6, "effective_density_of_conduction_states_at_300_K_per_cm3": 1.2e+19, "conduction_bottom_at": "Γ", "distance_to_the_next_conduction_band_eV": 3.12, "hole_mass_mₑ": 3.8, "hole_density_of_states_mass_mₑ": 14, "effective_density_of_valence_states_at_300_K_per_cm3": 1.3e+21, "valence_top_at": "Γ", "distance_to_the_next_valence_band_eV": 0.0}, "structure": {"cell": {"a": 11.021}, "sites": [["Fr", "8c", 0.25, 0.25, 0.25], ["K", "4a", 0, 0, 0], ["Tl", "4b", 0.5, 0.5, 0.5], ["Cl", "24e", 0.2657, 0, 0]], "relaxed_in": "r²SCAN+rVV10", "starting_structure": "a guess, made by putting other elements into another crystal's structure, with its cell estimated from like compounds, by learned potentials and a fit to DFT's volumes"}, "ground_state": {"method": "r²SCAN+rVV10", "program": "dft", "energy_above_hull_meV_per_atom": 2, "magnetic_order": "none"}, "notes_on_the_results": {"notes": ["Three bands meet at the valence top, to within 5 meV.", "HSE06 puts the valence top at L, so the holes' masses may differ from these."], "on_the_method": {"known_error": "We have no test on bands as narrow as its holes', whose masses depend strongly on the functional, and whose real carriers often hop as small polarons, while in our tests the electrons' masses of 12 semiconductors were 8% off HSE06's."}}, "run_times": {"this_property": ["r²SCAN+rVV10 single point with band energies, 3 runs (10 atoms, 3×3×3 k-mesh): from 21 s (bands at 1 k-point) to 23 s (bands at 9 k-points) on 4 vCPUs (Intel Xeon), summing to 66 s.", "r²SCAN+rVV10 single point with band energies, 4 runs (10 atoms, 3×3×3 k-mesh): from 8 s (bands at 84 k-points) to 43 s (bands at 320 k-points) on 16 vCPUs, summing to 94 s.", "BoltzTraP2, band interpolation and Boltzmann transport (10 atoms, 10 bands, 285 irreducible k-points): 10 s on 4 vCPUs (AMD EPYC).", "Together these used 30 vCPU-minutes."]}}